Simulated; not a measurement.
{"material": "R-3m PtCoO₂(01-12) on I-42d AgGaTe₂(101)", "family": "metals on semiconductors and insulators", "design": {"substrate": "AgGaTe2", "film": "PtCoO2", "fit": 1}, "method": "One abrupt interface between two stoichiometric slabs in vacuum, at 0 K, with the film strained to the substrate. Indices are on the axes of each space group's standard setting. Each crystal was relaxed beforehand in r²SCAN+rVV10 in VASP. The learned potential PET-MAD ranked its faces and endings, and with D3 chose the arrangement, and but for magnetic metals and some other magnets set the film's thinning and inner displacements and each slab's far face, which DFT holds as they are. r²SCAN+rVV10 in our DFT code (PAW, 480 eV, dipole correction) relaxed up to 6 Å on each side of the interface, and the same atoms of each slab alone, for up to three pairs of endings. The values are those of the pair with the highest work of separation less the cost of its two cuts, which is the potential's less what the bare slabs gain in DFT. Band edges are those of the unstrained bulk crystals in HSE06, plus any spin–orbit shift from r²SCAN in VASP, lined up by the atoms' potentials in each slab's middle, and followed to the interface along any field there.", "check_against_measurements": {"summary": "The barriers were compared with published measurements on 249 pairs, whatever face was measured and with a pair's two barriers related by its measured gap, and were 0.45 eV off for electrons and 0.53 for holes (root mean square), with the largest misses on wide gaps. Their differences between two substrates under one metal beat predicting none, though for electrons only narrowly without the gaps of over 5 eV, but those between two metals on one substrate didn't: they were 0.44 eV off against 0.38, though 70% of those measured at 0.2 eV or more had the right sign. The works were compared with those of 62 pairs, mostly from liquid drops on ceramics or glass and then raised by 28% (the median by which the solid metals' calculated surface energies exceed their liquids' measured surface tensions), and were 0.76 J/m² too high on average, most of all on nitrides, SiC and diamond, and their differences were worse than predicting none (1.04 against 0.54 J/m²). The dipole is unchecked. Where two metals' barriers were calculated to differ by 0.65 eV or more, the measured difference was typically a third of that, so a ranking of metals is the calculation's, and may not hold in real contacts. The 25 electron barriers that were calculated at 0.6 eV or less, with 1.5 eV or more for holes, were 0.5 eV too low on average. About a fifth of the library was added after this comparison: most of its magnets, ordered alloys and semimetals, every crystal of over 24 atoms, and those with Pr, Nd or a noble gas. Eleven electron barriers with those metals, seven of them Cr's, were then 0.77 eV off, or 0.43 without Cr on BN, which was 2.2 eV too low. Three more were stopped unfinished.", "properties": {"electron barrier": {"bar": "missed, with an error in a change of substrate of 0.63 eV, against a bar of 0.40 and 1.31 for predicting no change", "least_change_taken_as_resolved": "0.65 eV"}, "hole barrier": {"bar": "missed, with an error in a change of substrate of 0.80 eV, against a bar of 0.40 and 1.71 for predicting no change", "least_change_taken_as_resolved": "0.8 eV"}}, "failed": {"a barrier's change between two metals on one substrate": "an error of 0.44 eV, against a bar of 0.40 and 0.38 for predicting no change", "work of separation": "an error in a change of 1.04 J/m², against a bar of 0.45 and 0.54 for predicting no change"}}, "warnings": ["Nothing tests how far the two crystals would react in time, or whether this interface could be grown. Other faces, endings or oxygen contents can give very different values."], "caution": "Some of these results are doubtful; see the notes after them.", "substrate": {"formula": "AgGaTe2", "space_group": "I-42d", "lattice_lengths_A": [6.32, 6.32, 12.068], "face": "(101)", "cells_in_the_ending": 1, "outer_planes_before_relaxing": "Te, Ga at 0.6 Å, Te at 1.3 Å, Ga at 2.0 Å", "on_the_relaxed_bare_face": "each element's outermost atom lies at a depth of 0.0 Å for Te, 1.2 Å for Ga and 3.2 Å for Ag", "hse06_gap_eV": 1.06, "r2scan_rvv10_gap_without_spin_orbit_coupling_eV": 0.77, "spin_orbit_coupling_included": true, "bare_ionisation_energy_eV": 5.22, "bare_electron_affinity_eV": 4.16}, "film": {"formula": "PtCoO2", "space_group": "R-3m", "lattice_lengths_A": [2.815, 2.815, 17.819], "face": "(01-12)", "cells_in_the_ending": 1, "outer_planes_before_relaxing": "O, PtCo at 0.5 Å, O at 1.1 Å, O at 2.4 Å", "on_the_relaxed_bare_face": "each element's outermost atom lies at a depth of 0.0 Å for O, 0.5 Å for Co and 0.5 Å for Pt", "note": "The lattice lengths are the unstrained crystal's, and the bare levels the strained film's.", "bare_work_function_eV": 5.01}, "fit": "5 cells of PtCoO₂(01-12) on 2 of AgGaTe₂(101), with [01-1-1] along [010], in 86.1 Å² and 164 atoms; the film is strained by +2.6% and −3.2% in the plane and +0.3% along its normal", "values": {"electron_barrier_eV": 0.58, "hole_barrier_eV": 0.48, "work_of_separation_J_per_m2": 0.98, "shortest_distance_across_A": 1.97, "interface_dipole_eV": 0.27}, "standard_errors": {}, "definitions": {"electron_barrier_eV": "The substrate's conduction edge less the Fermi level.", "hole_barrier_eV": "The Fermi level less the substrate's valence edge.", "work_of_separation_J_per_m2": "The energy to part the interface into two relaxed slabs, with the film still strained.", "shortest_distance_across_A": "The shortest distance between an atom of the substrate and one of the film.", "interface_dipole_eV": "How far joining raises the film's levels against the substrate's, from where a common vacuum level puts them."}, "search": ["the learned potential PET-MAD, with D3's dispersion, relaxed 32 placings of 2 pairs of endings, and has a work of separation of 0.97 J/m² for this one", "AgGaTe₂ ends, before relaxing and in one cell of its face, in Te, Ga at 0.6 Å, Te at 1.3 Å, Ga at 2.0 Å", "PtCoO₂ ends, before relaxing and in one cell of its face, in O, PtCo at 0.5 Å, O at 1.1 Å, O at 2.4 Å"], "other_endings": ["in the same DFT with AgGaTe₂ ending in Ag, Te at 0.7 Å, Ag at 1.4 Å, Te at 2.2 Å, which ranks 0.11 J/m² behind: electron barrier 0.61 eV, hole barrier 0.45 eV, dipole +0.35 eV and work of separation 0.87 J/m², with a bare ionisation energy of 5.11 eV for AgGaTe₂ and O–Ag nearest across (its joined cell's furthest atom, of Ag, moved 1.68 Å; less sure, for a rearranged joined cell and a rearranged bare slab)"], "bonding": "shortest distance across 1.97 Å (O–Ga, the film's atom first); contacts within 1.17 times their covalent radii and 0.7 Å of both atoms' shortest: O–Ga 1.2 per nm² at 1.97 Å, Co–Te 2.3 per nm² at 2.50–2.70 Å, Pt–Ga 2.3 per nm² at 2.50–2.60 Å, Pt–Te 3.5 per nm² at 2.61–2.87 Å", "structure": {"cell_A": [[6.32, 0.0, 0.0], [0.0, 13.622, 0.0], [0.0, 0.0, 46.08]], "symbols": "Ag Te Ag Te Ga Te Ga Te Ag Te Ag Te Ga Te Ga Te Ag Te Ag Te Ga Te Ga Te Ag Te Ag Te Ga Te Ga Te Ag Te Ag Te Ga Te Ga Te Ag Te Ag Te Ga Te Ga Te Ag Te Ag Te Ga Te Ga Te Ag Te Ag Te Ga Te Ga Te O Co Pt O O Co Pt O O Co Pt O O Co Pt O O Co Pt O O Co Pt O O Co Pt O O Co Pt O O Co Pt O O Co Pt O O Co Pt O O Co Pt O O Co Pt O O Co Pt O O Co Pt O O Co Pt O O Co Pt O O Co Pt O O Co Pt O O Co Pt O O Co Pt O O Co Pt O O Co Pt O O Co Pt O O Co Pt O", "substrate_atoms": 64, "positions_from_the_learned_potential_A": [[6.15, 2.56, 7.36], [4.11, 4.02, 6.63], [5.97, 5.41, 8.06], [1.73, 1.2, 8.54], [3.24, 3.36, 8.99], [1.73, 5.39, 9.81], [0.01, 0.7, 10.49], [4.75, 2.71, 11.07], [6.32, 4.83, 11.89], [1.47, 0.09, 12.59], [3.16, 2.15, 13.29], [1.58, 4.28, 14.09], [3.16, 6.29, 14.69], [4.85, 1.55, 15.39], [6.32, 3.62, 16.09], [4.74, 5.64, 16.69], [3.16, 0.95, 17.49], [1.47, 3.02, 18.19], [3.16, 5.09, 18.89], [4.74, 0.4, 19.69], [6.32, 2.41, 20.29], [4.85, 4.48, 20.99], [6.32, 6.55, 21.69], [1.58, 1.76, 22.29], [3.16, 3.9, 23.17], [1.49, 6.05, 23.76], [0.34, 1.1, 24.72], [4.99, 3.26, 25.21], [0.13, 5.3, 25.91], [1.98, 0.72, 26.91], [3.96, 2.7, 27.57], [2.36, 4.98, 27.23], [3.0, 9.37, 7.36], [0.95, 10.84, 6.63], [2.81, 12.22, 8.06], [4.89, 8.01, 8.54], [0.09, 10.17, 8.99], [4.89, 12.2, 9.81], [3.17, 7.51, 10.49], [1.59, 9.52, 11.07], [3.16, 11.64, 11.89], [4.63, 6.9, 12.59], [6.32, 8.97, 13.29], [4.74, 11.09, 14.09], [6.32, 13.1, 14.69], [1.69, 8.36, 15.39], [3.16, 10.43, 16.09], [1.58, 12.45, 16.69], [6.32, 7.76, 17.49], [4.63, 9.83, 18.19], [0.0, 11.9, 18.89], [1.58, 7.21, 19.69], [3.16, 9.22, 20.29], [1.69, 11.29, 20.99], [3.16, 13.36, 21.69], [4.74, 8.57, 22.29], [6.17, 10.77, 22.99], [4.66, 12.91, 23.78], [3.28, 8.03, 24.65], [1.5, 10.14, 25.1], [2.88, 12.34, 25.59], [4.89, 7.29, 26.82], [6.3, 9.49, 27.14], [4.26, 11.12, 27.47], [5.7, 6.95, 39.45], [4.58, 5.58, 38.95], [1.28, 6.95, 38.91], [3.28, 6.95, 38.52], [4.94, 5.58, 37.14], [3.74, 6.95, 36.65], [0.59, 5.59, 36.6], [2.55, 5.59, 36.11], [4.23, 6.95, 34.82], [3.03, 5.59, 34.29], [6.19, 6.95, 34.29], [1.84, 6.95, 33.77], [3.5, 5.58, 32.46], [2.32, 6.93, 31.93], [5.46, 5.6, 31.96], [1.1, 5.59, 31.44], [2.81, 6.89, 30.07], [1.55, 5.53, 29.56], [4.83, 6.91, 29.58], [0.46, 6.94, 29.09], [5.7, 9.67, 39.45], [4.58, 8.31, 38.95], [1.28, 9.67, 38.91], [3.28, 9.67, 38.52], [4.94, 8.31, 37.14], [3.74, 9.67, 36.65], [0.59, 8.31, 36.6], [2.55, 8.31, 36.11], [4.23, 9.67, 34.82], [3.03, 8.31, 34.29], [6.19, 9.67, 34.29], [1.84, 9.67, 33.77], [3.52, 8.3, 32.47], [2.33, 9.67, 31.94], [5.48, 8.3, 31.97], [1.13, 8.31, 31.44], [2.82, 9.65, 30.11], [1.6, 8.25, 29.63], [4.78, 9.62, 29.69], [0.45, 9.63, 29.03], [5.7, 12.39, 39.45], [4.58, 11.03, 38.95], [1.28, 12.4, 38.91], [3.28, 12.4, 38.52], [4.94, 11.03, 37.14], [3.74, 12.4, 36.65], [0.59, 11.03, 36.6], [2.55, 11.03, 36.11], [4.23, 12.4, 34.82], [3.03, 11.04, 34.29], [6.19, 12.4, 34.29], [1.84, 12.4, 33.76], [3.52, 11.04, 32.47], [2.31, 12.4, 31.92], [5.49, 11.03, 32.0], [1.13, 11.02, 31.43], [2.79, 12.43, 30.08], [1.59, 11.05, 29.61], [4.82, 12.43, 29.64], [0.43, 12.37, 29.08], [5.7, 1.5, 39.45], [4.58, 0.13, 38.95], [1.28, 1.5, 38.91], [3.28, 1.5, 38.52], [4.94, 0.14, 37.14], [3.74, 1.5, 36.65], [0.59, 0.14, 36.6], [2.55, 0.14, 36.11], [4.23, 1.5, 34.82], [3.03, 0.14, 34.29], [6.19, 1.5, 34.29], [1.84, 1.5, 33.77], [3.51, 0.14, 32.45], [2.3, 1.49, 31.93], [5.46, 0.12, 31.92], [1.1, 0.13, 31.39], [2.73, 1.51, 30.08], [1.51, 0.16, 29.52], [4.72, 1.5, 29.61], [0.32, 1.53, 29.12], [5.7, 4.22, 39.45], [4.58, 2.86, 38.95], [1.28, 4.22, 38.91], [3.28, 4.22, 38.52], [4.94, 2.86, 37.14], [3.74, 4.22, 36.65], [0.59, 2.86, 36.6], [2.55, 2.86, 36.11], [4.23, 4.22, 34.82], [3.03, 2.86, 34.29], [6.19, 4.23, 34.29], [1.83, 4.23, 33.79], [3.5, 2.85, 32.47], [2.29, 4.22, 31.96], [5.46, 2.85, 32.01], [1.09, 2.85, 31.47], [2.75, 4.19, 30.14], [1.44, 2.87, 29.65], [4.72, 4.21, 29.67], [0.3, 4.2, 29.16]], "relaxed_positions_A": [[6.15, 2.56, 7.36], [4.11, 4.02, 6.63], [5.97, 5.41, 8.06], [1.73, 1.2, 8.54], [3.24, 3.36, 8.99], [1.73, 5.39, 9.81], [0.01, 0.7, 10.49], [4.75, 2.71, 11.07], [6.32, 4.83, 11.89], [1.47, 0.09, 12.59], [3.16, 2.15, 13.29], [1.58, 4.28, 14.09], [3.16, 6.29, 14.69], [4.85, 1.55, 15.39], [6.32, 3.62, 16.09], [4.74, 5.64, 16.69], [3.16, 0.95, 17.49], [1.47, 3.02, 18.19], [3.16, 5.09, 18.89], [4.74, 0.4, 19.69], [6.32, 2.41, 20.29], [4.85, 4.48, 20.99], [6.32, 6.55, 21.69], [1.58, 1.76, 22.29], [3.17, 3.9, 23.17], [1.5, 6.06, 23.75], [0.36, 1.15, 24.74], [4.97, 3.26, 25.24], [0.09, 5.33, 25.87], [2.0, 0.74, 26.93], [3.95, 2.77, 27.63], [2.32, 5.06, 27.22], [3.0, 9.37, 7.36], [0.95, 10.84, 6.63], [2.81, 12.22, 8.06], [4.89, 8.01, 8.54], [0.09, 10.17, 8.99], [4.89, 12.2, 9.81], [3.17, 7.51, 10.49], [1.59, 9.52, 11.07], [3.16, 11.64, 11.89], [4.63, 6.9, 12.59], [6.32, 8.97, 13.29], [4.74, 11.09, 14.09], [6.32, 13.1, 14.69], [1.69, 8.36, 15.39], [3.16, 10.43, 16.09], [1.58, 12.45, 16.69], [6.32, 7.76, 17.49], [4.63, 9.83, 18.19], [0.0, 11.9, 18.89], [1.58, 7.21, 19.69], [3.16, 9.22, 20.29], [1.69, 11.29, 20.99], [3.16, 13.36, 21.69], [4.74, 8.57, 22.29], [6.18, 10.77, 22.99], [4.69, 12.94, 23.75], [3.26, 8.09, 24.62], [1.5, 10.21, 25.13], [2.95, 12.4, 25.59], [4.85, 7.32, 26.78], [6.25, 9.53, 27.13], [4.12, 11.08, 27.54], [5.7, 6.92, 39.46], [4.57, 5.55, 38.97], [1.28, 6.92, 38.93], [3.28, 6.92, 38.53], [4.93, 5.56, 37.16], [3.74, 6.92, 36.67], [0.58, 5.56, 36.61], [2.54, 5.56, 36.13], [4.23, 6.92, 34.83], [3.03, 5.56, 34.31], [6.19, 6.92, 34.31], [1.83, 6.92, 33.79], [3.51, 5.55, 32.48], [2.32, 6.91, 31.95], [5.47, 5.56, 31.98], [1.09, 5.57, 31.46], [2.81, 6.88, 30.11], [1.55, 5.52, 29.56], [4.83, 6.89, 29.62], [0.45, 6.92, 29.1], [5.7, 9.64, 39.46], [4.57, 8.28, 38.97], [1.28, 9.64, 38.93], [3.28, 9.64, 38.53], [4.93, 8.28, 37.16], [3.74, 9.64, 36.67], [0.58, 8.28, 36.61], [2.54, 8.28, 36.13], [4.23, 9.64, 34.83], [3.03, 8.28, 34.31], [6.19, 9.64, 34.31], [1.83, 9.65, 33.79], [3.53, 8.28, 32.48], [2.33, 9.64, 31.95], [5.49, 8.28, 31.98], [1.13, 8.28, 31.45], [2.82, 9.62, 30.14], [1.59, 8.23, 29.63], [4.79, 9.59, 29.72], [0.45, 9.62, 29.03], [5.7, 12.37, 39.46], [4.57, 11.0, 38.97], [1.28, 12.37, 38.93], [3.28, 12.37, 38.53], [4.93, 11.0, 37.16], [3.74, 12.37, 36.67], [0.58, 11.0, 36.61], [2.54, 11.0, 36.13], [4.23, 12.37, 34.83], [3.03, 11.01, 34.31], [6.19, 12.37, 34.31], [1.83, 12.37, 33.78], [3.53, 11.02, 32.48], [2.31, 12.38, 31.93], [5.5, 11.01, 31.99], [1.12, 11.0, 31.44], [2.8, 12.41, 30.1], [1.61, 11.03, 29.6], [4.83, 12.41, 29.66], [0.43, 12.35, 29.07], [5.7, 1.47, 39.46], [4.57, 0.11, 38.97], [1.28, 1.47, 38.93], [3.28, 1.47, 38.53], [4.93, 0.11, 37.16], [3.74, 1.47, 36.67], [0.58, 0.11, 36.61], [2.54, 0.11, 36.13], [4.23, 1.47, 34.83], [3.03, 0.11, 34.31], [6.19, 1.47, 34.31], [1.83, 1.47, 33.79], [3.51, 0.11, 32.47], [2.3, 1.46, 31.94], [5.47, 0.11, 31.94], [1.1, 0.1, 31.41], [2.74, 1.48, 30.1], [1.52, 0.14, 29.52], [4.73, 1.48, 29.62], [0.33, 1.51, 29.13], [5.7, 4.19, 39.46], [4.57, 2.83, 38.97], [1.28, 4.2, 38.93], [3.28, 4.19, 38.53], [4.93, 2.83, 37.16], [3.74, 4.19, 36.67], [0.58, 2.83, 36.61], [2.54, 2.83, 36.13], [4.23, 4.2, 34.83], [3.03, 2.83, 34.31], [6.19, 4.2, 34.31], [1.83, 4.2, 33.8], [3.5, 2.83, 32.48], [2.29, 4.2, 31.96], [5.46, 2.83, 32.0], [1.09, 2.83, 31.49], [2.74, 4.18, 30.15], [1.44, 2.84, 29.67], [4.74, 4.19, 29.67], [0.32, 4.17, 29.17]], "largest_force_eV_per_A": 0.026}, "notes_on_the_results": {"known_limit": "Against measurements of liquid metals on crystals with a gap, this method's works of separation did worse than predicting no change. They are those of ideal, clean faces, and can be many times the measured ones, above all on diamond, SiC and nitrides. Our DFT code often warns that a k-mesh, which is shifted off Γ, lacks the crystal's symmetry. For 107 bulk crystals with that warning, the HSE06 gaps were within 0.1 eV of VASP's. Its effect on the slabs is untested. "}, "run_times": ["structure search with the learned potential PET-MAD and D3 (164 atoms): 312 s on 16 vCPUs (AMD EPYC).", "r²SCAN+rVV10 potentials and edges of a bulk crystal in our DFT code (8 atoms): 8 s on 16 vCPUs (AMD EPYC).", "HSE06 band edges of a bulk crystal in our DFT code (8 atoms): 13 s on 16 vCPUs (AMD EPYC).", "r²SCAN+rVV10 relaxation of a slab in our DFT code, 5 runs (64 to 164 atoms): 149 to 1,219 s each on 16 vCPUs (AMD EPYC, Intel Xeon).", "r²SCAN+rVV10 single point of a slab in our DFT code, 2 runs (164 atoms): 416 to 553 s each on 60 vCPUs (AMD EPYC, Intel Xeon).", "r²SCAN+rVV10 single point of a slab in our DFT code, 3 runs (64 to 100 atoms): 133 to 246 s each on 16 vCPUs (AMD EPYC)."]}